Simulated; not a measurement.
{"series": "Local modes of P_In–Si_In in zinc-blende InP, by charge", "what_changes": "the charge", "about": "These values are gathered from the members' own records, and the series may have further members that aren't given here. A pair of members is compared in the methods that have both. The methods disagree on it if two put it in opposite orders, each by more than any stated margin, and it's otherwise too close to tell if one is within that margin. Signs are counted likewise. A percentage is null where the mean size is within the margin. Agreement between methods doesn't show that they're right.", "quantities": [{"quantity": "the harmonic wavenumber of the highest local vibrational mode of the defect's light atoms and their neighbours, in cm⁻¹", "methods_and_checks": ["Plane-wave PAW DFT in VASP, by finite displacements, in cells of 64 to 224 sites. Each method relaxes the defect itself, on one fixed lattice. A mode counts as local only outside the host's phonon bands, so a defect with none may still vibrate faster than one whose mode lies in a gap between them. Another method's value is for the mode that is highest in r²SCAN, though it may not be that method's own highest. It's r²SCAN's value times their ratio, which may be from a smaller cell or fewer k-points. A small v is a vacancy. For modes of heavier atoms, r²SCAN passed a check against 45 measured lines in semiconductors, with none in an oxide. It found no mode for one. Its harmonic values of the rest were 2.0% off on average and 9% at worst, and its changes between defects in one host were 8% off, with the right sign in 269 of the 270 that were over 3%. HSE06 was about 2% off, and PBEsol and RPBE 3 to 4% too low."], "members": [{"member": "+1", "note": "In r²SCAN it lies 40% above the host's phonon bands. The light atom with the largest share is Si (56%), which is nearest to P at 2.21 Å and P at 2.29 Å.", "r²SCAN": 478.0, "HSE06": 488.0, "PBEsol": 449.0, "RPBE": 467.0}, {"member": "+2", "note": "In r²SCAN it lies 24% above the host's phonon bands. The light atom with the largest share is Si (58%), which is nearest to P at 2.28 Å and P at 2.31 Å.", "r²SCAN": 424.0, "HSE06": 431.0, "PBEsol": 399.0, "RPBE": 415.0}], "agreement": {"margin": 10.0, "all methods": {"on_each_member's_sign": {"agree": 2, "disagree": 0}, "on_each_pair's_order": {"agree": 1, "disagree": 0}}, "HSE06 against r²SCAN": {"on_each_member's_sign": {"agree": 2, "disagree": 0}, "on_each_pair's_order": {"agree": 1, "disagree": 0}, "mean_difference": 8.5, "mean_absolute_difference_as_percent_of_the_mean_size": 1.9, "mean_absolute_difference_in_changes_between_members_as_percent_of_their_mean_size": 5.6}, "PBEsol against r²SCAN": {"on_each_member's_sign": {"agree": 2, "disagree": 0}, "on_each_pair's_order": {"agree": 1, "disagree": 0}, "mean_difference": -27.0, "mean_absolute_difference_as_percent_of_the_mean_size": 6.0, "mean_absolute_difference_in_changes_between_members_as_percent_of_their_mean_size": 7.4}, "RPBE against r²SCAN": {"on_each_member's_sign": {"agree": 2, "disagree": 0}, "on_each_pair's_order": {"agree": 1, "disagree": 0}, "mean_difference": -10.0, "mean_absolute_difference_as_percent_of_the_mean_size": 2.2, "mean_absolute_difference_in_changes_between_members_as_percent_of_their_mean_size": 3.7}}}]}